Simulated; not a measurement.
{"formula": "BaSrSiO4", "space_group": "P2_12_12_1", "property": "effective masses", "method": {"name": "r²SCAN without spin–orbit coupling or phonons, as the bare bands' conductivity masses, averaged over each edge's carriers at 300 K", "program": "The DFT code and BoltzTraP2 26.3.1", "known_error": "We have no test on bands as narrow as its holes', whose masses depend strongly on the functional, and whose real carriers often hop as small polarons, while in our tests the electrons' masses of 12 semiconductors were 8% off HSE06's."}, "notes": ["A carrier's mass is the harmonic mean over directions.", "The distance to the next band is the least at one k-point, among the states within 0.1 eV of the edge.", "The remaining notes are on the crystal's structure and ground state.", "The gap in r²SCAN is typically 20 to 30% too narrow, by our tests."], "values": {"electron_mass_mₑ": 0.58, "electron_masses_by_direction_mₑ": {"along a": 0.49, "along c": 0.5, "along b": 0.86}, "electron_density_of_states_mass_mₑ": 0.54, "effective_density_of_conduction_states_at_300_K_per_cm3": 9.9e+18, "conduction_bottom_at": "Γ", "distance_to_the_next_conduction_band_eV": 0.07, "hole_mass_mₑ": 4.6, "hole_masses_by_direction_mₑ": {"along b": 2.5, "along c": 7.3, "along a": 8.6}, "hole_density_of_states_mass_mₑ": 5.6, "effective_density_of_valence_states_at_300_K_per_cm3": 3.3e+20, "valence_top_at": "Γ", "distance_to_the_next_valence_band_eV": 0.0}, "structure": {"cell": {"a": 5.754, "b": 7.335, "c": 9.818}, "sites": [["Ba", "4a", 0.0119, 0.0877, 0.4147], ["Sr", "4a", 0.0152, 0.2508, 0.8031], ["Si", "4a", 0.0152, 0.5261, 0.419], ["O", "4a", 0.0072, 0.4335, 0.5717], ["O", "4a", 0.0622, 0.7434, 0.4304], ["O", "4a", 0.228, 0.9759, 0.1593], ["O", "4a", 0.2345, 0.4371, 0.3357]], "relaxed_in": "r²SCAN", "starting_structure": "a guess, made by putting other elements into another crystal's structure, and relaxing or resizing it with learned potentials"}, "ground_state": {"method": "r²SCAN", "program": "dft", "energy_above_hull_meV_per_atom": 0, "magnetic_order": "none"}, "run_times": {"this_property": ["r²SCAN single point with band energies, 6 runs (28 atoms, 24 k-points): from 19 s (bands at 29 k-points) to 74 s (bands at 320 k-points) on 16 vCPUs (AMD EPYC), summing to 4.7 min.", "r²SCAN single point with band energies (28 atoms, 24 k-points, bands at 1 k-point): 20 s on 4 vCPUs (AMD EPYC).", "BoltzTraP2, band interpolation and Boltzmann transport (28 atoms, 14 bands, 319 irreducible k-points): 14 s on 4 vCPUs (AMD EPYC).", "Together these used 77 vCPU-minutes."]}}